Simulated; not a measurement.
{"formula": "Mn2Pd3Ge", "space_group": "C2/m", "property": "orbital make-up of the electronic states", "method": {"name": "r²SCAN, with Löwdin's projections of the states", "program": "our DFT code", "known_error": "In our tests on 61 crystals, our DFT code and VASP agreed within 0.05 eV on a centre and 1 point on a share nine times in ten, but another choice of orbitals often changes a share by 10 to 60% of itself, and typically moves a centre by 0.1 eV, or by 0.3 for an early metal's d and 0.7 for a metal's p."}, "notes": ["Our DFT code projects the states on free atoms' orbitals, made orthogonal by Löwdin's method, and our own script averages over energy, so counts and shares are approximate.", "A shell's centre is the mean energy of the middle 80% of its filled states, over all its element's atoms, and its marks are the means around their 10% and 90% points. Its count includes its share of the bonds, so a formally empty shell has one too.", "Energies are from the Fermi level, and states are counted down to −12 eV, or −17 for Ge 4s and Ge 4p. A shell may have gaps between its marks, so its centre is a mean and needn't be a level. Weight in a distant band can pull a mark far out, and the centre too.", "Densities of states are of both spins, and are converged to about 5%, except beside narrow peaks and in dips. Those at the Fermi level are averaged over about 0.1 eV, so beside a steep edge they take in its tail.", "The rest of the states lies in shells that aren't named, such as most elements' outer s, or in no orbital, as between the atoms. Most metals' empty p shells aren't projected on, so their neighbours' counts and shares take in part of that weight.", "The remaining notes are on the crystal's structure and ground state.", "r²SCAN can give a metal moments that are too large, or that the real one lacks, and can choose the wrong order.", "r²SCAN's large moments on Mn made several metals' volumes over 5% too large in our tests."], "caution": "The crystal's structure or ground state is in some doubt; see the notes after the results.", "structure": {"cell": {"a": 8.072, "b": 4.109, "c": 10.867, "beta": 99.41}, "sites": [["Mn", "2a", 0, 0, 0], ["Mn", "2c", 0, 0, 0.5], ["Mn", "4i", 0.3388, 0, 0.3385], ["Pd", "4i", 0.0079, 0, 0.2498], ["Pd", "4i", 0.3297, 0, 0.5848], ["Pd", "4i", 0.3329, 0, 0.0871], ["Ge", "4i", 0.3292, 0, 0.8343]], "relaxed_in": "r²SCAN", "starting_structure": "a guess, made by putting other elements into another crystal's structure, and relaxing or resizing it with learned potentials"}, "values": {"filled_shells": {"Mn 3d": {"electrons_per_atom": 5.4, "centre_eV": -3.57, "lower_mark_eV": -5.3, "upper_mark_eV": -1.8}, "Pd 4d": {"electrons_per_atom": 9.4, "centre_eV": -3.63, "lower_mark_eV": -5.4, "upper_mark_eV": -1.9}, "Ge 4s": {"electrons_per_atom": 1.5, "centre_eV": -9.29, "lower_mark_eV": -10.7, "upper_mark_eV": -2.4}, "Ge 4p": {"electrons_per_atom": 3.1, "centre_eV": -4.04, "lower_mark_eV": -6.4, "upper_mark_eV": -0.5}}, "states_at_the_fermi_level_per_eV_per_atom": 0.46, "mean_states_per_eV_per_atom_in_ranges_from_the_fermi_level": {"−1.5 to 0 eV": 0.39, "−0.3 to 0 eV": 0.51, "0 to 0.3 eV": 0.39, "0 to 1.5 eV": 0.56}, "shares_at_the_fermi_level_percent": {"Pd 4d": 35, "Ge 4p": 24, "Mn 3d": 17, "Ge 4s": 3, "the rest": 20}, "states_at_the_fermi_level_per_eV_per_atom_of_its_element": {"Mn 3d": 0.24, "Pd 4d": 0.32, "Ge 4s": 0.081, "Ge 4p": 0.67}}, "ground_state": {"method": "r²SCAN", "program": "our DFT code", "energy_above_hull_meV_per_atom": 56, "magnetic_order": "antiferromagnetic"}, "notes_on_the_results": {"notes": ["Within 1.5 eV of the Fermi level the density of states, per eV and atom and averaged over about 0.1 eV, is highest (1.12) at the upper end of that range. Within 1.5 eV of the Fermi level it is lowest (0.25) at −0.60 eV.", "The remaining notes are on the crystal's structure and ground state.", "The crystal's relaxation began in space group P-3m1 with 12 atoms in the primitive cell, and didn't keep that symmetry.", "Against the structure on which the magnetic orders were first compared, the lowest one's relaxation strains the crystal by up to 11.6% and shifts atoms by up to 0.06 Å."]}, "run_times": {"this_property": ["Our DFT code, r²SCAN single point with density of states (24 atoms, 180 k-points, 864-point k-mesh for the density of states, spin-polarised): 4.9 min on 16 vCPUs (Intel Xeon)."]}}